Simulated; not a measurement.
{"formula": "FrYTe2", "space_group": "R-3m", "property": "Bader charges", "method": {"name": "r²SCAN+rVV10, with Bader's analysis of the density", "program": "our DFT code", "known_error": "In our tests on over 100 crystals, our DFT code's and VASP's mean charges of an element differed by 0.01 e in the median, and by about 0.3 e at most, in perchlorates, where our DFT code's match a calculation with all the electrons."}, "notes": ["A Bader charge is not an oxidation state: in a salt it's usually smaller, and in an alloy it also counts how the atoms share the space.", "Our own script averages the atoms' charges, and gives any maximum of the density on a bond between two like atoms of a non-metal or metalloid to those atoms.", "The values leave out spin–orbit coupling.", "The remaining notes are on the crystal's structure and ground state.", "Nearly all the compounds of Fr from which the hull is built are copies of like elements' compounds, so a missing competing phase is likelier than usual.", "The gap in r²SCAN+rVV10 is typically 20 to 30% too narrow, by our tests.", "With spin–orbit coupling a gap in r²SCAN+rVV10 is usually too narrow, so it needn't be nearer the real one than the gap without."], "structure": {"cell": {"a": 4.51, "c": 27.083}, "sites": [["Fr", "3a", 0, 0, 0], ["Y", "3b", 0, 0, 0.5], ["Te", "6c", 0, 0, 0.2292]], "relaxed_in": "r²SCAN+rVV10", "starting_structure": "a guess, made by putting other elements into another crystal's structure, with its cell estimated from like compounds, by learned potentials and a fit to DFT's volumes"}, "values": {"mean_charges_e": {"Fr": 0.76, "Y": 1.89, "Te": -1.32}, "mean_basin_volumes_Å3": {"Fr": 43.8, "Y": 16.8, "Te": 49.2}}, "ground_state": {"method": "r²SCAN+rVV10", "program": "our DFT code", "energy_above_hull_meV_per_atom": 0, "magnetic_order": "none"}, "run_times": {"this_property": ["Our DFT code, r²SCAN+rVV10 single point with Bader charges (4 atoms, 256 k-points): 19 s on 4 vCPUs (Intel Xeon)."]}}